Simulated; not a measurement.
{"series": "Selective deposition: Ru(EtCp)₂ [bis(ethylcyclopentadienyl)ruthenium] on a layer of Et₂S [diethyl sulfide] on each surface", "what_changes": "the surface", "about": "These values are gathered from the members' own records, and the series may have further members that aren't given here. A pair of members is compared in the methods that have both. The methods disagree on it if two put it in opposite orders, each by more than any stated margin, and it's otherwise too close to tell if one is within that margin. Signs are counted likewise. A percentage is null where the mean size is within the margin. Agreement between methods doesn't show that they're right.", "quantities": [{"quantity": "the whole precursor's adsorption energy on the full layer, in eV", "methods_and_checks": ["Plane-wave PAW DFT on slabs in the DFT code. Learned potentials proposed the structures, r²SCAN+rVV10 converged them, and any other method is a single point on those. Energies have no zero-point terms. Each member has the fastest of its searched reactions, by transition-state theory at 250 °C and 10 Pa, so the sort can change along the series. A product can fall back until its by-product leaves, or until a further step uses it up, which is assumed to take a second. An H atom that splits off an arriving molecule on a metal is assumed not to return. The layer is one packing in a small periodic cell, on an ideal slab, and a missing molecule repeats in every cell. A real layer has a range of gaps, and boundaries and dirt, and can spread aside to make room. A co-reactant can also change it, as by hydrolysing a silane's remaining ligands. So these numbers don't say whether a real film grows. No barrier in a layer has been checked against a measurement. Forty cases on layers were searched again, from another seed and with twice the effort. In r²SCAN+rVV10, 76 bound states moved by 0.06 eV on average (5% of the binding), and three were lower by 0.2 to 0.9 eV. 126 reactions' tops moved by 0.15 eV (13% of their mean distance from the gas's level): 12 were lower by 0.2 to 1.3 eV, and 14 higher by 0.2 to 1.0. So the fastest rate at 250 °C moved over a hundredfold on 17 of 75 faces. Both searches share their potentials and their rules for sites, and can miss the same path. These are calculated steps on ideal slabs, and no forecast of whether or where a film grows, even where the methods agree. A rule that we built on such steps called 22 of 50 published cases of selective deposition rightly (44%), where always saying “no selectivity” gets 25."], "members": [{"member": "bare Cu(111)", "r²SCAN+rVV10": -0.65, "rev-vdW-DF2": -0.6, "optB88-vdW": -0.86}, {"member": "bare TiN(100)", "r²SCAN+rVV10": -0.82, "rev-vdW-DF2": -0.8, "optB88-vdW": -1.08}]}, {"quantity": "the energy of the fastest reaction's top on the full layer, from the reactants, in eV"}, {"quantity": "the whole precursor's adsorption energy on the layer with one molecule missing, in eV", "methods_and_checks": ["Plane-wave PAW DFT on slabs in the DFT code. Learned potentials proposed the structures, r²SCAN+rVV10 converged them, and any other method is a single point on those. Energies have no zero-point terms. Each member has the fastest of its searched reactions, by transition-state theory at 250 °C and 10 Pa, so the sort can change along the series. A product can fall back until its by-product leaves, or until a further step uses it up, which is assumed to take a second. An H atom that splits off an arriving molecule on a metal is assumed not to return. The layer is one packing in a small periodic cell, on an ideal slab, and a missing molecule repeats in every cell. A real layer has a range of gaps, and boundaries and dirt, and can spread aside to make room. A co-reactant can also change it, as by hydrolysing a silane's remaining ligands. So these numbers don't say whether a real film grows. No barrier in a layer has been checked against a measurement. Forty cases on layers were searched again, from another seed and with twice the effort. In r²SCAN+rVV10, 76 bound states moved by 0.06 eV on average (5% of the binding), and three were lower by 0.2 to 0.9 eV. 126 reactions' tops moved by 0.15 eV (13% of their mean distance from the gas's level): 12 were lower by 0.2 to 1.3 eV, and 14 higher by 0.2 to 1.0. So the fastest rate at 250 °C moved over a hundredfold on 17 of 75 faces. Both searches share their potentials and their rules for sites, and can miss the same path. These are calculated steps on ideal slabs, and no forecast of whether or where a film grows, even where the methods agree. A rule that we built on such steps called 22 of 50 published cases of selective deposition rightly (44%), where always saying “no selectivity” gets 25."], "members": [{"member": "bare Cu(111)", "r²SCAN+rVV10": -1.06, "rev-vdW-DF2": -0.84, "optB88-vdW": -1.18}, {"member": "bare TiN(100)", "r²SCAN+rVV10": -1.18, "rev-vdW-DF2": -1.06, "optB88-vdW": -1.34}]}, {"quantity": "the energy of the fastest reaction's top on the layer with one molecule missing, from the reactants, in eV"}]}